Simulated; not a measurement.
{"material": "P2₁/c Sr₂B₂O₅(001) on F-43m TiPtSn(110)", "family": "junctions of semiconductors and insulators", "design": {"substrate": "TiPtSn", "film": "Sr2B2O5", "fit": 1}, "method": "One abrupt interface between two stoichiometric slabs in vacuum, at 0 K, with the film strained to the substrate. Indices are on the axes of each space group's standard setting. Each crystal was relaxed beforehand in r²SCAN+rVV10 in VASP. The learned potential PET-MAD ranked its faces and endings, and with D3 chose the arrangement, and but for magnetic metals and some other magnets set the film's thinning and inner displacements and each slab's far face, which DFT holds as they are. r²SCAN+rVV10 in our DFT code (PAW, 480 eV, dipole correction) relaxed up to 6 Å on each side of the interface, and the same atoms of each slab alone, for up to three pairs of endings. The values are those of the pair with the highest work of separation less the cost of its two cuts, which is the potential's less what the bare slabs gain in DFT. Band edges are those of the unstrained bulk crystals in HSE06, plus any spin–orbit shift from r²SCAN in VASP, lined up by the atoms' potentials in each slab's middle, and followed to the interface along any field there.", "check_against_measurements": {"summary": "The valence offsets were compared with published measurements on 103 pairs, whatever face was measured, and the conduction offsets on 40, many of them derived from measured gaps. They were 0.91 and 0.93 eV off (root mean square). Half of the valence offsets were within 0.38 eV, but 19 missed by over 1 eV, and the worst by 3.9 eV. Sorted afterwards, those with a face that is said to be made neutral by a partly filled plane, or with a warning of a field, did no better than predicting no change, and those with a gap of over 6 eV were about 1.2 eV off. The work and the dipole are unchecked. About a fifth of the library was added after this comparison: most of its magnets, ordered alloys and semimetals, every crystal of over 24 atoms, and those with Pr, Nd or a noble gas.", "properties": {"valence offset": {"bar": "missed, with a mean error in a change of 0.92 eV, against a bar of 0.35 and 1.76 for predicting no change", "least_change_taken_as_resolved": "0.95 eV"}, "conduction offset": {"bar": "missed, with a mean error in a change of 0.70 eV, against a bar of 0.35 and 1.42 for predicting no change", "least_change_taken_as_resolved": "0.95 eV"}}}, "known_limit": "Our DFT code often warns that a k-mesh, which is shifted off Γ, lacks the crystal's symmetry. For 107 bulk crystals with that warning, the HSE06 gaps were within 0.1 eV of VASP's. Its effect on the slabs is untested.", "warnings": ["Only those faces of Sr₂B₂O₅ that have small cells were tried, so it may have one of lower energy.", "Nothing tests how far the two crystals would react in time, or whether this interface could be grown. Other faces, endings or oxygen contents can give very different values."], "caution": "Some of these results are doubtful; see the notes after them.", "substrate": {"formula": "TiPtSn", "space_group": "F-43m", "lattice_lengths_A": [6.178, 6.178, 6.178], "face": "(110)", "cells_in_the_ending": 1, "outer_planes_before_relaxing": "TiPtSn, TiPtSn at 2.2 Å", "on_the_relaxed_bare_face": "each element's outermost atom lies at a depth of 0.0 Å for Sn, 0.4 Å for Ti and 0.4 Å for Pt", "hse06_gap_eV": 1.21, "r2scan_rvv10_gap_without_spin_orbit_coupling_eV": 0.99, "spin_orbit_coupling_included": true, "bare_ionisation_energy_eV": 4.86, "bare_electron_affinity_eV": 3.66}, "film": {"formula": "Sr2B2O5", "space_group": "P2_1/c", "lattice_lengths_A": [7.723, 5.335, 11.824], "face": "(001)", "cells_in_the_ending": 1, "outer_planes_before_relaxing": "SrO₂, SrO at 0.4 Å, B₂O at 1.0 Å, O₂ at 2.0 Å", "on_the_relaxed_bare_face": "each element's outermost atom lies at a depth of 0.0 Å for O, 0.3 Å for Sr and 0.9 Å for B", "note": "The lattice lengths are the unstrained crystal's, and the bare levels the strained film's.", "hse06_gap_eV": 6.17, "r2scan_rvv10_gap_without_spin_orbit_coupling_eV": 4.93, "spin_orbit_coupling_included": true, "bare_ionisation_energy_eV": 6.17, "bare_electron_affinity_eV": 0.01}, "fit": "2 cells of Sr₂B₂O₅(001) on 3 of TiPtSn(110), with [100] along [1-1-2], in 81.0 Å² and 243 atoms; the film is strained by +0.3% and −2.0% in the plane and +0.9% along its normal", "values": {"valence_offset_eV": -4.0, "conduction_offset_eV": 0.96, "work_of_separation_J_per_m2": 1.12, "shortest_distance_across_A": 1.9, "interface_dipole_eV": -2.69, "alignment": "straddling (type I), with the lower conduction edge in TiPtSn and the higher valence edge in TiPtSn"}, "standard_errors": {}, "definitions": {"valence_offset_eV": "The film's valence edge less the substrate's.", "conduction_offset_eV": "The film's conduction edge less the substrate's.", "work_of_separation_J_per_m2": "The energy to part the interface into two relaxed slabs, with the film still strained.", "shortest_distance_across_A": "The shortest distance between an atom of the substrate and one of the film.", "interface_dipole_eV": "How far joining raises the film's levels against the substrate's, from where a common vacuum level puts them."}, "search": ["the learned potential PET-MAD, with D3's dispersion, relaxed 32 placings, and has a work of separation of 1.29 J/m² for this one", "TiPtSn ends, before relaxing and in one cell of its face, in TiPtSn, TiPtSn at 2.2 Å", "Sr₂B₂O₅ ends, before relaxing and in one cell of its face, in SrO₂, SrO at 0.4 Å, B₂O at 1.0 Å, O₂ at 2.0 Å"], "other_endings": [], "bonding": "shortest distance across 1.90 Å (O–Ti, the film's atom first); contacts within 1.17 times their covalent radii and 0.7 Å of both atoms' shortest: O–Ti 3.7 per nm² at 1.90–2.04 Å, Sr–Pt 2.5 per nm² at 2.99–3.51 Å, Sr–Sn 4.9 per nm² at 3.25–3.58 Å", "structure": {"cell_A": [[4.369, 6.178, 0.0], [-8.738, 6.178, 0.0], [0.0, 0.0, 60.48]], "symbols": "Ti Pt Sn Ti Pt Sn Ti Pt Sn Ti Pt Sn Ti Pt Sn Ti Pt Sn Ti Pt Sn Ti Pt Sn Ti Pt Sn Ti Pt Sn Ti Pt Sn Ti Pt Sn Ti Pt Sn Ti Pt Sn Ti Pt Sn Ti Pt Sn Ti Pt Sn Ti Pt Sn Ti Pt Sn Ti Pt Sn Ti Pt Sn Ti Pt Sn Ti Pt Sn Ti Pt Sn Ti Pt Sn Ti Pt Sn Ti Pt Sn Ti Pt Sn Ti Pt Sn Ti Pt Sn Ti Pt Sn Ti Pt Sn Ti Pt Sn O Sr O O Sr B B O O O O B B Sr O O Sr O O Sr O O Sr B B O O O O B B Sr O O Sr O O Sr O O Sr B B O O O O B B Sr O O Sr O O Sr O O Sr B B O O O O B B Sr O O Sr O O Sr O O Sr B B O O O O B B Sr O O Sr O O Sr O O Sr B B O O O O B B Sr O O Sr O O Sr O O Sr B B O O O O B B Sr O O Sr O O Sr O O Sr B B O O O O B B Sr O O Sr O", "substrate_atoms": 99, "positions_from_the_learned_potential_A": [[0.0, 6.03, 7.51], [-2.18, 10.73, 7.52], [-4.36, 9.09, 7.16], [-2.18, 9.26, 9.51], [-4.37, 7.71, 9.55], [-2.18, 6.2, 9.59], [-4.37, 6.18, 11.75], [-2.19, 10.81, 11.73], [-0.0, 9.26, 11.72], [-2.18, 9.27, 13.91], [-0.0, 7.72, 13.91], [-2.18, 6.18, 13.91], [-4.37, 12.36, 16.09], [-2.18, 10.81, 16.09], [-4.37, 9.27, 16.09], [-2.18, 9.27, 18.27], [-4.37, 7.72, 18.27], [-2.18, 6.18, 18.27], [-4.37, 6.18, 20.46], [-2.18, 10.81, 20.46], [-4.37, 9.27, 20.46], [-2.18, 9.27, 22.64], [-4.37, 7.72, 22.64], [-2.18, 6.18, 22.64], [-4.37, 6.18, 24.81], [-2.19, 10.81, 24.82], [-4.38, 9.28, 24.8], [-2.24, 9.28, 26.97], [-4.35, 7.72, 26.97], [-2.23, 6.17, 27.02], [-4.37, 6.13, 29.3], [-6.59, 4.69, 29.0], [-4.43, 9.21, 29.21], [-4.37, 6.03, 7.51], [2.19, 4.55, 7.52], [0.0, 2.91, 7.16], [-6.55, 9.26, 9.51], [-0.0, 1.53, 9.55], [-6.55, 6.2, 9.59], [-4.37, 12.36, 11.75], [2.18, 4.63, 11.73], [-4.37, 9.26, 11.72], [2.18, 3.09, 13.91], [-4.37, 7.72, 13.91], [-6.55, 6.18, 13.91], [0.0, 6.18, 16.09], [2.18, 4.63, 16.09], [0.0, 3.09, 16.09], [2.18, 3.09, 18.27], [0.0, 1.54, 18.27], [-6.55, 6.18, 18.27], [0.0, 0.0, 20.46], [2.18, 4.63, 20.46], [0.0, 3.09, 20.46], [-6.55, 9.27, 22.64], [0.0, 1.54, 22.64], [-6.55, 6.18, 22.64], [0.01, 0.01, 24.81], [2.18, 4.66, 24.84], [0.01, 3.11, 24.78], [2.2, 3.13, 27.01], [0.01, 1.56, 26.92], [-6.55, 6.27, 26.93], [-4.37, 12.22, 29.32], [2.12, 4.74, 29.06], [0.13, 2.96, 29.17], [-4.37, 12.21, 7.51], [-2.18, 4.55, 7.52], [0.0, 9.09, 7.16], [-2.18, 3.08, 9.51], [-0.0, 7.71, 9.55], [2.18, 6.2, 9.59], [0.0, 6.18, 11.75], [-2.19, 4.63, 11.73], [-0.0, 3.09, 11.72], [-2.18, 3.09, 13.91], [-0.0, 1.54, 13.91], [2.18, 6.18, 13.91], [-4.37, 6.18, 16.09], [-2.18, 4.63, 16.09], [0.0, 9.27, 16.09], [-2.18, 3.09, 18.27], [0.0, 7.72, 18.27], [2.18, 6.18, 18.27], [0.0, 6.18, 20.46], [-2.18, 4.63, 20.46], [0.0, 9.27, 20.46], [-2.18, 3.09, 22.64], [0.0, 7.72, 22.64], [2.18, 6.18, 22.64], [-0.01, 6.19, 24.83], [-2.18, 4.64, 24.84], [-4.37, 3.09, 24.83], [-2.13, 3.11, 27.0], [-0.04, 7.69, 27.0], [2.2, 6.27, 26.97], [-0.06, 6.23, 29.22], [-2.1, 4.58, 29.11], [-4.4, 3.25, 28.97], [1.44, 5.22, 53.32], [1.56, 2.65, 53.07], [-0.66, 1.84, 52.88], [-6.89, 6.45, 53.02], [3.89, 5.61, 52.79], [-6.18, 5.45, 52.46], [-3.84, 8.41, 52.33], [-4.88, 9.28, 52.2], [0.75, 4.29, 51.33], [-6.84, 4.91, 51.28], [3.22, 6.1, 50.46], [2.17, 6.96, 50.33], [0.14, 3.77, 50.16], [-5.57, 9.83, 49.73], [0.82, 2.74, 49.6], [-5.32, 7.41, 49.57], [-7.62, 6.54, 49.37], [-3.07, 10.06, 49.28], [2.58, 4.09, 47.36], [-0.02, 3.38, 47.28], [-0.08, 0.89, 47.12], [-6.72, 6.0, 47.02], [1.92, 6.55, 46.92], [-7.94, 6.28, 46.48], [-5.87, 9.42, 46.34], [-4.71, 8.74, 46.18], [1.77, 3.08, 45.43], [-3.84, 11.75, 45.27], [2.64, 6.1, 44.52], [3.8, 5.42, 44.36], [1.5, 2.38, 44.22], [-3.98, 8.29, 43.78], [0.29, 2.67, 43.67], [-6.35, 7.77, 43.58], [-6.41, 5.28, 43.42], [-4.65, 10.75, 43.34], [0.99, 4.82, 41.4], [1.17, 2.09, 41.32], [-1.13, 1.24, 41.13], [-7.26, 5.89, 41.09], [3.51, 4.99, 40.96], [-6.57, 4.87, 40.52], [-4.29, 7.88, 40.39], [-5.34, 8.72, 40.23], [0.32, 3.72, 39.46], [-2.79, 10.55, 39.32], [2.87, 5.55, 38.55], [1.82, 6.39, 38.4], [-0.27, 3.22, 38.27], [-5.98, 9.28, 37.83], [0.42, 2.2, 37.7], [-5.71, 6.85, 37.65], [-8.01, 6.0, 37.47], [-3.46, 9.46, 37.38], [1.98, 3.69, 35.48], [-0.47, 2.84, 35.35], [-0.44, 0.32, 35.22], [-7.13, 5.3, 35.14], [1.51, 6.12, 35.04], [-3.94, 11.86, 34.59], [-6.03, 9.27, 34.52], [-4.9, 8.52, 34.72], [2.22, 3.18, 33.17], [-4.24, 11.24, 33.32], [2.36, 5.99, 32.7], [3.63, 5.7, 32.4], [1.4, 1.99, 32.85], [-4.41, 8.15, 32.28], [0.07, 2.25, 32.85], [-6.61, 7.07, 32.66], [-6.35, 4.82, 32.03], [4.19, 6.02, 31.19], [-2.93, 8.31, 53.32], [-2.8, 5.74, 53.07], [-5.03, 4.93, 52.88], [-2.52, 3.36, 53.02], [-0.48, 8.7, 52.79], [-1.81, 2.37, 52.46], [0.53, 5.32, 52.33], [-0.51, 6.19, 52.2], [-3.62, 7.38, 51.33], [-2.47, 1.82, 51.28], [-1.15, 9.19, 50.46], [-2.2, 10.05, 50.33], [-4.23, 6.86, 50.16], [-1.2, 6.74, 49.73], [-3.55, 5.83, 49.6], [-0.95, 4.32, 49.57], [-3.26, 3.45, 49.37], [1.3, 6.97, 49.28], [-1.79, 7.18, 47.36], [-4.39, 6.47, 47.28], [-4.45, 3.98, 47.12], [-2.36, 2.91, 47.02], [-2.45, 9.63, 46.92], [-3.57, 3.19, 46.48], [-1.5, 6.33, 46.34], [-0.34, 5.65, 46.18], [-2.6, 6.17, 45.43], [0.53, 8.67, 45.27], [-1.73, 9.19, 44.52], [-0.57, 8.51, 44.36], [-2.87, 5.47, 44.22], [0.39, 5.2, 43.78], [-4.08, 5.76, 43.67], [-1.98, 4.68, 43.58], [-2.04, 2.19, 43.42], [-0.28, 7.66, 43.34], [-3.38, 7.91, 41.4], [-3.2, 5.18, 41.32], [-5.5, 4.33, 41.13], [-2.89, 2.8, 41.09], [-0.86, 8.08, 40.96], [-2.2, 1.78, 40.52], [0.08, 4.79, 40.39], [-0.97, 5.63, 40.23], [-4.05, 6.81, 39.46], [1.58, 7.47, 39.32], [-1.5, 8.64, 38.55], [-2.55, 9.48, 38.4], [-4.64, 6.31, 38.27], [-1.61, 6.19, 37.83], [-3.95, 5.29, 37.7], [-1.34, 3.77, 37.65], [-3.64, 2.91, 37.47], [0.91, 6.37, 37.38], [-2.23, 6.64, 35.44], [-4.82, 6.08, 35.39], [-4.83, 3.8, 34.39], [-2.95, 2.46, 35.06], [-2.59, 9.05, 35.19], [-3.94, 2.81, 34.18], [-1.91, 5.9, 34.34], [-0.76, 5.2, 34.2], [-2.96, 5.93, 33.35], [0.35, 8.15, 33.01], [-1.92, 8.44, 32.28], [-0.71, 7.91, 32.08], [-3.0, 5.41, 32.03], [0.38, 4.65, 32.07], [-4.06, 5.92, 31.28], [-2.12, 4.52, 31.59], [-2.0, 1.95, 31.48], [-0.27, 7.09, 31.02]], "relaxed_positions_A": [[0.0, 6.03, 7.51], [-2.18, 10.73, 7.52], [-4.36, 9.09, 7.16], [-2.18, 9.26, 9.51], [-4.37, 7.71, 9.55], [-2.18, 6.2, 9.59], [-4.37, 6.18, 11.75], [-2.19, 10.81, 11.73], [0.0, 9.26, 11.72], [-2.18, 9.27, 13.91], [0.0, 7.72, 13.91], [-2.18, 6.18, 13.91], [-4.37, 12.36, 16.09], [-2.18, 10.81, 16.09], [-4.37, 9.27, 16.09], [-2.18, 9.27, 18.27], [-4.37, 7.72, 18.27], [-2.18, 6.18, 18.27], [-4.37, 6.18, 20.46], [-2.18, 10.81, 20.46], [-4.37, 9.27, 20.46], [-2.18, 9.27, 22.64], [-4.37, 7.72, 22.64], [-2.18, 6.18, 22.64], [-4.37, 6.17, 24.82], [-2.18, 10.81, 24.81], [-4.38, 9.28, 24.81], [-2.21, 9.25, 26.97], [-4.36, 7.72, 26.97], [-2.2, 6.2, 26.98], [-4.32, 6.08, 29.27], [-6.55, 4.69, 28.99], [-4.38, 9.21, 29.19], [-4.37, 6.03, 7.51], [2.19, 4.55, 7.52], [0.0, 2.91, 7.16], [-6.55, 9.26, 9.51], [-0.0, 1.53, 9.55], [-6.55, 6.2, 9.59], [-4.37, 12.36, 11.75], [2.18, 4.63, 11.73], [-4.37, 9.26, 11.72], [2.18, 3.09, 13.91], [-4.37, 7.72, 13.91], [-6.55, 6.18, 13.91], [0.0, 6.18, 16.09], [2.18, 4.63, 16.09], [0.0, 3.09, 16.09], [2.18, 3.09, 18.27], [0.0, 1.54, 18.27], [-6.55, 6.18, 18.27], [0.0, 0.0, 20.46], [2.18, 4.63, 20.46], [0.0, 3.09, 20.46], [-6.55, 9.27, 22.64], [0.0, 1.54, 22.64], [-6.55, 6.18, 22.64], [0.0, 0.0, 24.82], [2.18, 4.66, 24.84], [0.01, 3.11, 24.8], [2.19, 3.13, 27.04], [0.01, 1.56, 26.94], [-6.55, 6.26, 26.93], [-4.34, 12.25, 29.31], [2.15, 4.72, 29.11], [0.13, 2.94, 29.22], [-4.37, 12.21, 7.51], [-2.18, 4.55, 7.52], [0.0, 9.09, 7.16], [-2.18, 3.08, 9.51], [-0.0, 7.71, 9.55], [2.18, 6.2, 9.59], [0.0, 6.18, 11.75], [-2.19, 4.63, 11.73], [0.0, 3.09, 11.72], [-2.18, 3.09, 13.91], [0.0, 1.54, 13.91], [2.18, 6.18, 13.91], [-4.37, 6.18, 16.09], [-2.18, 4.63, 16.09], [0.0, 9.27, 16.09], [-2.18, 3.09, 18.27], [0.0, 7.72, 18.27], [2.18, 6.18, 18.27], [0.0, 6.18, 20.46], [-2.18, 4.63, 20.46], [0.0, 9.27, 20.46], [-2.18, 3.09, 22.64], [0.0, 7.72, 22.64], [2.18, 6.18, 22.64], [0.0, 6.18, 24.84], [-2.18, 4.64, 24.82], [-4.36, 3.09, 24.83], [-2.15, 3.11, 27.02], [-0.02, 7.7, 27.0], [2.2, 6.25, 27.0], [-0.1, 6.29, 29.28], [-2.08, 4.6, 29.05], [-4.38, 3.18, 29.1], [1.43, 5.2, 53.33], [1.55, 2.63, 53.07], [-0.67, 1.82, 52.88], [-6.9, 6.44, 53.03], [3.88, 5.6, 52.79], [-6.19, 5.44, 52.46], [-3.85, 8.4, 52.34], [-4.89, 9.26, 52.2], [0.74, 4.27, 51.33], [-6.85, 4.9, 51.28], [3.21, 6.09, 50.47], [2.16, 6.95, 50.33], [0.12, 3.76, 50.16], [-5.58, 9.81, 49.74], [0.81, 2.73, 49.6], [-5.33, 7.39, 49.57], [-7.64, 6.52, 49.37], [-3.08, 10.05, 49.28], [2.57, 4.07, 47.37], [-0.03, 3.36, 47.28], [-0.09, 0.87, 47.12], [-6.74, 5.98, 47.02], [1.91, 6.53, 46.92], [-7.95, 6.26, 46.48], [-5.88, 9.41, 46.35], [-4.72, 8.73, 46.18], [1.76, 3.07, 45.43], [-3.85, 11.74, 45.28], [2.63, 6.08, 44.53], [3.79, 5.4, 44.36], [1.49, 2.36, 44.22], [-3.99, 8.28, 43.79], [0.28, 2.65, 43.68], [-6.36, 7.75, 43.59], [-6.42, 5.26, 43.43], [-4.66, 10.73, 43.34], [0.98, 4.8, 41.41], [1.16, 2.08, 41.32], [-1.14, 1.22, 41.13], [-7.27, 5.87, 41.09], [3.5, 4.97, 40.96], [-6.58, 4.85, 40.52], [-4.3, 7.86, 40.39], [-5.35, 8.7, 40.23], [0.31, 3.7, 39.47], [-2.8, 10.54, 39.32], [2.86, 5.53, 38.56], [1.81, 6.37, 38.4], [-0.28, 3.21, 38.27], [-5.99, 9.27, 37.83], [0.41, 2.18, 37.71], [-5.72, 6.84, 37.65], [-8.02, 5.98, 37.47], [-3.47, 9.44, 37.38], [1.97, 3.68, 35.5], [-0.49, 2.82, 35.32], [-0.46, 0.29, 35.25], [-7.15, 5.29, 35.2], [1.48, 6.09, 35.01], [-3.96, 11.84, 34.61], [-6.04, 9.25, 34.54], [-4.91, 8.52, 34.75], [2.19, 3.13, 33.2], [-4.24, 11.22, 33.35], [2.34, 5.91, 32.69], [3.62, 5.65, 32.4], [1.41, 1.92, 32.92], [-4.41, 8.11, 32.24], [0.07, 2.15, 32.91], [-6.57, 7.0, 32.8], [-6.35, 4.8, 31.97], [4.18, 5.94, 31.19], [-2.94, 8.29, 53.33], [-2.82, 5.72, 53.07], [-5.04, 4.91, 52.88], [-2.53, 3.35, 53.03], [-0.49, 8.68, 52.79], [-1.83, 2.35, 52.46], [0.52, 5.31, 52.34], [-0.52, 6.17, 52.2], [-3.63, 7.36, 51.33], [-2.48, 1.81, 51.28], [-1.16, 9.18, 50.47], [-2.21, 10.04, 50.33], [-4.24, 6.85, 50.16], [-1.21, 6.72, 49.74], [-3.56, 5.82, 49.6], [-0.96, 4.3, 49.57], [-3.27, 3.43, 49.37], [1.28, 6.96, 49.28], [-1.8, 7.16, 47.37], [-4.4, 6.45, 47.28], [-4.46, 3.96, 47.12], [-2.37, 2.89, 47.02], [-2.46, 9.62, 46.92], [-3.58, 3.17, 46.48], [-1.51, 6.32, 46.35], [-0.35, 5.64, 46.18], [-2.61, 6.16, 45.43], [0.52, 8.65, 45.28], [-1.74, 9.17, 44.53], [-0.58, 8.49, 44.36], [-2.88, 5.45, 44.22], [0.37, 5.19, 43.79], [-4.09, 5.74, 43.68], [-1.99, 4.66, 43.59], [-2.06, 2.17, 43.43], [-0.29, 7.64, 43.34], [-3.39, 7.89, 41.41], [-3.21, 5.17, 41.32], [-5.51, 4.31, 41.13], [-2.9, 2.78, 41.09], [-0.87, 8.06, 40.96], [-2.21, 1.76, 40.52], [0.07, 4.78, 40.39], [-0.98, 5.61, 40.23], [-4.06, 6.79, 39.47], [1.57, 7.45, 39.32], [-1.51, 8.62, 38.56], [-2.56, 9.46, 38.4], [-4.65, 6.3, 38.27], [-1.62, 6.18, 37.83], [-3.96, 5.27, 37.71], [-1.35, 3.75, 37.65], [-3.65, 2.89, 37.47], [0.9, 6.35, 37.38], [-2.23, 6.65, 35.49], [-4.85, 6.09, 35.34], [-4.8, 3.77, 34.46], [-2.95, 2.42, 35.11], [-2.6, 9.05, 35.13], [-3.93, 2.77, 34.23], [-1.93, 5.9, 34.39], [-0.79, 5.17, 34.26], [-2.97, 5.96, 33.4], [0.31, 8.08, 33.09], [-1.94, 8.46, 32.37], [-0.77, 7.84, 32.17], [-3.0, 5.33, 32.11], [0.31, 4.57, 32.08], [-3.99, 5.89, 31.27], [-2.21, 4.31, 31.82], [-2.04, 1.88, 31.47], [-0.4, 6.92, 31.17]], "largest_force_eV_per_A": 0.043}, "notes_on_the_results": {"warnings": ["Alone, the slab of TiPtSn has states deep in its gap, as a face that isn't fully reconstructed does. Its bare levels, the dipole and the work may therefore be far from a real surface's, and so may the line-up where the crystals hardly bond.", "The joined cell has rearranged, moving an atom of O in Sr₂B₂O₅ by 2.0 Å, and another search could end elsewhere."]}, "run_times": ["structure search with the learned potential PET-MAD and D3 (243 atoms): 886 s on 16 vCPUs (AMD EPYC).", "r²SCAN+rVV10 potentials and edges of a bulk crystal in our DFT code, 2 runs (3 to 36 atoms): 5 to 8 s each on 16 vCPUs (AMD EPYC).", "HSE06 band edges of a bulk crystal in our DFT code (3 atoms): 8 s on 16 vCPUs (AMD EPYC).", "HSE06 band edges of a bulk crystal in our DFT code (36 atoms): 28 s on 60 vCPUs (AMD EPYC).", "r²SCAN+rVV10 relaxation of a slab in our DFT code, 4 runs (99 to 243 atoms): 120 to 3,729 s each on 16 vCPUs (Intel Xeon).", "r²SCAN+rVV10 single point of a slab in our DFT code, 3 runs (99 to 243 atoms): 107 to 1,032 s each on 16 vCPUs (AMD EPYC, Intel Xeon)."]}